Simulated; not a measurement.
{"material": "P6₃/mmc LiO(0001) on P4₂/mnm MgF₂(101)", "family": "junctions of semiconductors and insulators", "design": {"substrate": "MgF2", "film": "LiO", "fit": 1}, "method": "One abrupt interface between two stoichiometric slabs in vacuum, at 0 K, with the film strained to the substrate. Indices are on the axes of each space group's standard setting. Each crystal was relaxed beforehand in r²SCAN+rVV10 in VASP. The learned potential PET-MAD ranked its faces and endings, and with D3 chose the arrangement, and but for magnetic metals and some other magnets set the film's thinning and inner displacements and each slab's far face, which DFT holds as they are. r²SCAN+rVV10 in our DFT code (PAW, 480 eV, dipole correction) relaxed up to 6 Å on each side of the interface, and the same atoms of each slab alone, for up to three pairs of endings. The values are those of the pair with the highest work of separation less the cost of its two cuts, which is the potential's less what the bare slabs gain in DFT. Band edges are those of the unstrained bulk crystals in HSE06, plus any spin–orbit shift from r²SCAN in VASP, lined up by the atoms' potentials in each slab's middle, and followed to the interface along any field there.", "check_against_measurements": {"summary": "The valence offsets were compared with published measurements on 103 pairs, whatever face was measured, and the conduction offsets on 40, many of them derived from measured gaps. They were 0.91 and 0.93 eV off (root mean square). Half of the valence offsets were within 0.38 eV, but 19 missed by over 1 eV, and the worst by 3.9 eV. Sorted afterwards, those with a face that is said to be made neutral by a partly filled plane, or with a warning of a field, did no better than predicting no change, and those with a gap of over 6 eV were about 1.2 eV off. The work and the dipole are unchecked. About a fifth of the library was added after this comparison: most of its magnets, ordered alloys and semimetals, every crystal of over 24 atoms, and those with Pr, Nd or a noble gas.", "properties": {"valence offset": {"bar": "missed, with a mean error in a change of 0.92 eV, against a bar of 0.35 and 1.76 for predicting no change", "least_change_taken_as_resolved": "0.95 eV"}, "conduction offset": {"bar": "missed, with a mean error in a change of 0.70 eV, against a bar of 0.35 and 1.42 for predicting no change", "least_change_taken_as_resolved": "0.95 eV"}}}, "warnings": ["Nothing tests how far the two crystals would react in time, or whether this interface could be grown. Other faces, endings or oxygen contents can give very different values."], "caution": "Some of these results are doubtful; see the notes after them.", "substrate": {"formula": "MgF2", "space_group": "P4_2/mnm", "lattice_lengths_A": [4.586, 4.586, 3.027], "face": "(101)", "cells_in_the_ending": 1, "outer_planes_before_relaxing": "F₂, Mg₂ at 0.8 Å, F₂ at 1.5 Å, F₂ at 2.5 Å", "on_the_relaxed_bare_face": "each element's outermost atom lies at a depth of 0.0 Å for F and 0.8 Å for Mg", "hse06_gap_eV": 9.63, "r2scan_rvv10_gap_without_spin_orbit_coupling_eV": 8.14, "spin_orbit_coupling_included": false, "bare_ionisation_energy_eV": 10.64, "bare_electron_affinity_eV": 1.01}, "film": {"formula": "LiO", "space_group": "P6_3/mmc", "lattice_lengths_A": [3.1, 3.1, 7.562], "face": "(0001)", "cells_in_the_ending": 2, "outer_planes_before_relaxing": "Li, O₂ at 1.1 Å, Li₂ at 1.9 Å, O₂ at 2.7 Å", "on_the_relaxed_bare_face": "each element's outermost atom lies at a depth of 0.0 Å for Li and 0.6 Å for O", "note": "The lattice lengths are the unstrained crystal's, and the bare levels the strained film's.", "hse06_gap_eV": 4.36, "r2scan_rvv10_gap_without_spin_orbit_coupling_eV": 2.72, "spin_orbit_coupling_included": false, "bare_ionisation_energy_eV": 4.19, "bare_electron_affinity_eV": -0.17}, "fit": "6 cells of LiO(0001) on 2 of MgF₂(101), with [01-10] along [10-1], in 50.4 Å² and 216 atoms; the film is strained by +2.3% and −1.4% in the plane and +0.1% along its normal", "values": {"valence_offset_eV": 4.36, "conduction_offset_eV": -0.91, "work_of_separation_J_per_m2": 0.54, "shortest_distance_across_A": 1.82, "interface_dipole_eV": -2.09, "alignment": "straddling (type I), with the lower conduction edge in LiO and the higher valence edge in LiO"}, "standard_errors": {}, "definitions": {"valence_offset_eV": "The film's valence edge less the substrate's.", "conduction_offset_eV": "The film's conduction edge less the substrate's.", "work_of_separation_J_per_m2": "The energy to part the interface into two relaxed slabs, with the film still strained.", "shortest_distance_across_A": "The shortest distance between an atom of the substrate and one of the film.", "interface_dipole_eV": "How far joining raises the film's levels against the substrate's, from where a common vacuum level puts them."}, "search": ["the learned potential PET-MAD, with D3's dispersion, relaxed 32 placings, and has a work of separation of 0.58 J/m² for this one", "MgF₂ ends, before relaxing and in one cell of its face, in F₂, Mg₂ at 0.8 Å, F₂ at 1.5 Å, F₂ at 2.5 Å", "LiO(0001) is made neutral by a partly filled outer plane, and ends, before relaxing and in 2 cells of its face, in Li, O₂ at 1.1 Å, Li₂ at 1.9 Å, O₂ at 2.7 Å"], "other_endings": [], "bonding": "shortest distance across 1.82 Å (Li–F, the film's atom first); contacts within 1.17 times their covalent radii and 0.7 Å of both atoms' shortest: Li–F 4.0 per nm² at 1.82–1.90 Å, O–Mg 2.0 per nm² at 2.05 Å", "structure": {"cell_A": [[0.0, 5.495, 0.0], [-9.173, 0.0, 0.0], [0.0, 0.0, 53.76]], "symbols": "F F Mg Mg F F F F Mg Mg F F F F Mg Mg F F F F Mg Mg F F F F Mg Mg F F F F Mg Mg F F F F Mg Mg F F F F Mg Mg F F F F Mg Mg F F F F Mg Mg F F F F Mg Mg F F F F Mg Mg F F F F Mg Mg F F F F Mg Mg F F F F Mg Mg F F F F Mg Mg F F Li O O Li Li O O Li Li O O Li Li O O Li Li O O Li Li O O Li Li O O Li Li O O Li Li O O Li Li O O Li Li O O Li Li O O Li Li O O Li Li O O Li Li O O Li Li O O Li Li O O Li Li O O Li Li O O Li Li O O Li Li O O Li Li O O Li Li O O Li Li O O Li Li O O Li Li O O Li Li O O Li Li O O Li Li O O Li Li O O Li", "substrate_atoms": 96, "positions_from_the_learned_potential_A": [[-3.21, 5.0, 7.39], [-3.68, 2.26, 7.39], [-4.46, 0.72, 8.18], [-2.42, 3.47, 8.18], [-1.4, 1.84, 8.84], [-0.9, 4.58, 8.85], [-3.2, 3.35, 9.97], [-3.68, 0.6, 9.97], [-4.61, 4.5, 10.68], [-2.27, 1.75, 10.68], [-1.4, 0.16, 11.44], [-0.9, 2.9, 11.44], [-3.2, 1.68, 12.45], [-3.68, 4.43, 12.45], [-4.59, 2.84, 13.22], [-2.29, 0.09, 13.22], [-1.39, 4.0, 13.98], [-0.9, 1.25, 13.98], [-3.2, 0.01, 14.98], [-3.68, 2.76, 14.98], [-4.59, 1.17, 15.74], [-2.29, 3.92, 15.74], [-1.39, 2.33, 16.51], [-0.9, 5.08, 16.51], [-3.2, 3.84, 17.51], [-3.68, 1.1, 17.51], [-4.59, 5.0, 18.27], [-2.29, 2.25, 18.27], [-1.39, 0.66, 19.04], [-0.9, 3.41, 19.04], [-3.2, 2.18, 20.03], [-3.68, 4.92, 20.03], [-4.59, 3.33, 20.8], [-2.29, 0.59, 20.8], [-1.39, 4.49, 21.59], [-0.9, 1.74, 21.58], [-3.19, 0.53, 22.61], [-3.7, 3.27, 22.61], [-4.57, 1.67, 23.35], [-2.32, 4.42, 23.33], [-1.39, 2.82, 24.05], [-0.93, 0.09, 24.09], [-3.19, 4.33, 25.2], [-3.7, 1.57, 25.29], [-4.74, 5.39, 25.87], [-2.16, 2.7, 25.82], [-1.34, 1.18, 26.7], [-0.87, 3.86, 26.62], [-7.79, 5.0, 7.39], [-8.26, 2.26, 7.39], [-9.04, 0.72, 8.18], [-7.01, 3.47, 8.18], [-5.99, 1.84, 8.84], [-5.48, 4.58, 8.85], [-7.78, 3.35, 9.97], [-8.27, 0.6, 9.97], [-0.02, 4.5, 10.68], [-6.86, 1.75, 10.68], [-5.98, 0.16, 11.44], [-5.48, 2.9, 11.44], [-7.78, 1.68, 12.45], [-8.27, 4.43, 12.45], [0.0, 2.84, 13.22], [-6.88, 0.09, 13.22], [-5.97, 4.0, 13.98], [-5.49, 1.25, 13.98], [-7.78, 0.01, 14.98], [-8.27, 2.76, 14.98], [0.0, 1.17, 15.74], [-6.88, 3.92, 15.74], [-5.97, 2.33, 16.51], [-5.49, 5.08, 16.51], [-7.78, 3.84, 17.51], [-8.27, 1.1, 17.51], [0.0, 5.0, 18.27], [-6.88, 2.25, 18.27], [-5.97, 0.66, 19.04], [-5.49, 3.41, 19.04], [-7.78, 2.18, 20.03], [-8.27, 4.92, 20.03], [0.0, 3.33, 20.8], [-6.88, 0.59, 20.8], [-5.97, 4.49, 21.58], [-5.49, 1.74, 21.59], [-7.77, 0.52, 22.6], [-8.27, 3.26, 22.6], [-9.16, 1.66, 23.33], [-6.89, 4.42, 23.32], [-5.97, 2.83, 24.07], [-5.5, 0.09, 24.09], [-7.77, 4.35, 25.16], [-8.3, 1.58, 25.21], [-0.12, 5.4, 25.84], [-6.8, 2.72, 25.81], [-6.01, 1.17, 26.67], [-5.53, 3.88, 26.63], [-1.98, 4.36, 46.37], [-5.03, 2.67, 45.65], [-3.5, 5.27, 45.81], [-3.5, 3.42, 44.88], [-1.98, 0.88, 45.15], [-5.04, 2.61, 44.13], [-3.51, 5.3, 44.28], [-1.98, 4.45, 43.11], [-3.51, 1.67, 43.1], [-3.51, 3.55, 41.99], [-1.98, 0.8, 41.99], [-5.04, 2.61, 41.22], [-3.51, 5.36, 41.22], [-3.51, 3.55, 40.45], [-1.98, 0.8, 40.45], [-1.98, 4.44, 39.33], [-3.51, 1.69, 39.33], [-5.04, 2.59, 38.2], [-3.51, 5.34, 38.2], [-3.51, 3.52, 37.43], [-1.98, 0.78, 37.43], [-5.04, 2.59, 36.66], [-3.51, 5.34, 36.66], [-1.98, 4.44, 35.54], [-3.51, 1.69, 35.54], [-3.51, 3.55, 34.42], [-1.98, 0.8, 34.42], [-5.04, 2.61, 33.65], [-3.51, 5.36, 33.65], [-3.5, 3.54, 32.9], [-1.98, 0.8, 32.9], [-1.97, 4.37, 31.73], [-3.51, 1.7, 31.77], [-5.02, 2.54, 30.7], [-3.51, 5.34, 30.72], [-3.52, 3.64, 29.73], [-1.97, 0.67, 29.98], [-5.03, 2.49, 29.19], [-3.5, 5.42, 29.19], [-3.51, 1.64, 28.57], [-5.03, 4.36, 46.37], [-8.09, 2.67, 45.65], [-6.56, 5.27, 45.81], [-6.56, 3.42, 44.88], [-5.04, 0.88, 45.15], [-8.09, 2.61, 44.13], [-6.56, 5.3, 44.28], [-5.04, 4.45, 43.11], [-6.57, 1.67, 43.1], [-6.56, 3.55, 41.99], [-5.04, 0.8, 41.99], [-8.09, 2.61, 41.22], [-6.56, 5.36, 41.22], [-6.56, 3.55, 40.45], [-5.04, 0.8, 40.45], [-5.04, 4.44, 39.33], [-6.56, 1.69, 39.33], [-8.09, 2.59, 38.2], [-6.56, 5.34, 38.2], [-6.56, 3.52, 37.43], [-5.04, 0.78, 37.43], [-8.09, 2.59, 36.66], [-6.56, 5.34, 36.66], [-5.04, 4.44, 35.54], [-6.56, 1.69, 35.54], [-6.56, 3.55, 34.42], [-5.04, 0.8, 34.42], [-8.09, 2.61, 33.65], [-6.56, 5.36, 33.65], [-6.57, 3.54, 32.9], [-5.03, 0.8, 32.9], [-5.06, 4.36, 31.76], [-6.56, 1.69, 31.74], [-8.08, 2.55, 30.46], [-6.57, 5.35, 30.8], [-6.56, 3.57, 29.65], [-5.04, 0.67, 30.03], [-8.07, 2.46, 28.93], [-6.55, 5.37, 29.28], [-6.46, 1.5, 28.43], [-8.09, 4.36, 46.37], [-1.98, 2.67, 45.65], [-0.45, 5.27, 45.81], [-0.45, 3.42, 44.88], [-8.1, 0.88, 45.15], [-1.98, 2.61, 44.13], [-0.45, 5.3, 44.28], [-8.09, 4.45, 43.11], [-0.45, 1.67, 43.1], [-0.45, 3.55, 41.99], [-8.09, 0.8, 41.99], [-1.98, 2.61, 41.22], [-0.45, 5.36, 41.22], [-0.45, 3.55, 40.45], [-8.09, 0.8, 40.45], [-8.09, 4.44, 39.33], [-0.45, 1.69, 39.33], [-1.98, 2.59, 38.2], [-0.45, 5.34, 38.2], [-0.45, 3.52, 37.43], [-8.09, 0.78, 37.43], [-1.98, 2.59, 36.66], [-0.45, 5.34, 36.66], [-8.09, 4.44, 35.54], [-0.45, 1.69, 35.54], [-0.45, 3.55, 34.42], [-8.09, 0.8, 34.42], [-1.98, 2.61, 33.65], [-0.45, 5.36, 33.65], [-0.44, 3.54, 32.89], [-8.09, 0.8, 32.9], [-8.09, 4.44, 31.74], [-0.45, 1.69, 31.72], [-1.99, 2.56, 30.66], [-0.44, 5.35, 30.74], [-0.42, 3.62, 29.62], [-8.09, 0.67, 29.91], [-1.99, 2.54, 29.15], [-0.46, 5.43, 29.22], [-0.54, 1.62, 28.37]], "relaxed_positions_A": [[-3.21, 5.0, 7.39], [-3.68, 2.26, 7.39], [-4.46, 0.72, 8.18], [-2.42, 3.47, 8.18], [-1.4, 1.84, 8.84], [-0.9, 4.58, 8.85], [-3.2, 3.35, 9.97], [-3.68, 0.6, 9.97], [-4.61, 4.5, 10.68], [-2.27, 1.75, 10.68], [-1.4, 0.16, 11.44], [-0.9, 2.9, 11.44], [-3.2, 1.68, 12.45], [-3.68, 4.43, 12.45], [-4.59, 2.84, 13.22], [-2.29, 0.09, 13.22], [-1.39, 4.0, 13.98], [-0.9, 1.25, 13.98], [-3.2, 0.01, 14.98], [-3.68, 2.76, 14.98], [-4.59, 1.17, 15.74], [-2.29, 3.92, 15.74], [-1.39, 2.33, 16.51], [-0.9, 5.08, 16.51], [-3.2, 3.84, 17.51], [-3.68, 1.1, 17.51], [-4.59, 5.0, 18.27], [-2.29, 2.25, 18.27], [-1.39, 0.66, 19.04], [-0.9, 3.41, 19.04], [-3.2, 2.18, 20.03], [-3.68, 4.92, 20.03], [-4.59, 3.33, 20.8], [-2.29, 0.59, 20.8], [-1.4, 4.49, 21.56], [-0.88, 1.73, 21.56], [-3.21, 0.54, 22.56], [-3.7, 3.28, 22.58], [-4.61, 1.7, 23.37], [-2.32, 4.45, 23.31], [-1.36, 2.85, 24.0], [-0.94, 0.11, 24.1], [-3.21, 4.29, 25.1], [-3.61, 1.53, 25.13], [-4.68, 5.37, 25.78], [-2.15, 2.72, 25.74], [-1.44, 1.21, 26.7], [-1.01, 3.96, 26.59], [-7.79, 5.0, 7.39], [-8.26, 2.26, 7.39], [-9.04, 0.72, 8.18], [-7.01, 3.47, 8.18], [-5.99, 1.84, 8.84], [-5.48, 4.58, 8.85], [-7.78, 3.35, 9.97], [-8.27, 0.6, 9.97], [-0.02, 4.5, 10.68], [-6.86, 1.75, 10.68], [-5.98, 0.16, 11.44], [-5.48, 2.9, 11.44], [-7.78, 1.68, 12.45], [-8.27, 4.43, 12.45], [0.0, 2.84, 13.22], [-6.88, 0.09, 13.22], [-5.97, 4.0, 13.98], [-5.49, 1.25, 13.98], [-7.78, 0.01, 14.98], [-8.27, 2.76, 14.98], [0.0, 1.17, 15.74], [-6.88, 3.92, 15.74], [-5.97, 2.33, 16.51], [-5.49, 5.08, 16.51], [-7.78, 3.84, 17.51], [-8.27, 1.1, 17.51], [0.0, 5.0, 18.27], [-6.88, 2.25, 18.27], [-5.97, 0.66, 19.04], [-5.49, 3.41, 19.04], [-7.78, 2.18, 20.03], [-8.27, 4.92, 20.03], [0.0, 3.33, 20.8], [-6.88, 0.59, 20.8], [-5.99, 4.48, 21.57], [-5.5, 1.75, 21.58], [-7.78, 0.49, 22.58], [-8.26, 3.25, 22.57], [-9.13, 1.66, 23.34], [-6.9, 4.39, 23.37], [-6.01, 2.82, 24.17], [-5.5, 0.08, 24.04], [-7.81, 4.37, 25.19], [-8.3, 1.57, 25.16], [-0.12, 5.46, 25.89], [-6.9, 2.75, 26.06], [-5.7, 1.23, 26.64], [-5.5, 3.93, 26.65], [-1.94, 4.36, 46.43], [-5.0, 2.67, 45.72], [-3.47, 5.27, 45.87], [-3.47, 3.42, 44.94], [-1.94, 0.88, 45.22], [-5.0, 2.6, 44.19], [-3.47, 5.3, 44.34], [-1.94, 4.45, 43.17], [-3.47, 1.67, 43.16], [-3.47, 3.54, 42.05], [-1.94, 0.8, 42.05], [-5.0, 2.61, 41.28], [-3.47, 5.36, 41.28], [-3.47, 3.54, 40.51], [-1.94, 0.8, 40.51], [-1.94, 4.44, 39.39], [-3.47, 1.69, 39.39], [-5.0, 2.59, 38.26], [-3.47, 5.34, 38.26], [-3.47, 3.52, 37.49], [-1.94, 0.77, 37.49], [-5.0, 2.59, 36.72], [-3.47, 5.34, 36.72], [-1.94, 4.44, 35.6], [-3.47, 1.69, 35.6], [-3.47, 3.54, 34.48], [-1.94, 0.8, 34.48], [-5.0, 2.61, 33.71], [-3.47, 5.36, 33.71], [-3.47, 3.54, 32.95], [-1.95, 0.79, 32.96], [-1.93, 4.39, 31.75], [-3.46, 1.72, 31.79], [-5.04, 2.57, 30.68], [-3.45, 5.35, 30.75], [-3.48, 3.62, 29.72], [-1.93, 0.7, 29.95], [-4.96, 2.45, 29.18], [-3.45, 5.39, 29.22], [-3.45, 1.58, 28.44], [-5.0, 4.36, 46.43], [-8.05, 2.67, 45.72], [-6.52, 5.27, 45.87], [-6.52, 3.42, 44.94], [-5.0, 0.88, 45.22], [-8.06, 2.6, 44.19], [-6.53, 5.3, 44.34], [-5.0, 4.45, 43.17], [-6.53, 1.67, 43.16], [-6.53, 3.54, 42.05], [-5.0, 0.8, 42.05], [-8.06, 2.61, 41.28], [-6.53, 5.36, 41.28], [-6.53, 3.54, 40.51], [-5.0, 0.8, 40.51], [-5.0, 4.44, 39.39], [-6.53, 1.69, 39.39], [-8.06, 2.59, 38.26], [-6.53, 5.34, 38.26], [-6.53, 3.52, 37.49], [-5.0, 0.77, 37.49], [-8.06, 2.59, 36.72], [-6.53, 5.34, 36.72], [-5.0, 4.44, 35.6], [-6.53, 1.69, 35.6], [-6.53, 3.54, 34.48], [-5.0, 0.8, 34.48], [-8.06, 2.61, 33.71], [-6.53, 5.36, 33.71], [-6.54, 3.54, 32.94], [-4.99, 0.79, 32.96], [-5.01, 4.38, 31.78], [-6.38, 1.62, 31.87], [-8.02, 2.52, 29.24], [-6.56, 5.39, 30.81], [-6.43, 3.57, 29.47], [-4.98, 0.67, 30.01], [-7.97, 2.26, 27.75], [-6.48, 5.36, 29.3], [-6.39, 1.43, 28.31], [-8.05, 4.36, 46.43], [-1.94, 2.67, 45.72], [-0.41, 5.27, 45.87], [-0.41, 3.42, 44.94], [-8.06, 0.88, 45.22], [-1.94, 2.6, 44.19], [-0.41, 5.3, 44.34], [-8.06, 4.45, 43.17], [-0.41, 1.67, 43.16], [-0.41, 3.54, 42.05], [-8.06, 0.8, 42.05], [-1.94, 2.61, 41.28], [-0.41, 5.36, 41.28], [-0.41, 3.54, 40.51], [-8.06, 0.8, 40.51], [-8.05, 4.44, 39.39], [-0.41, 1.69, 39.39], [-1.94, 2.59, 38.26], [-0.41, 5.34, 38.26], [-0.41, 3.52, 37.49], [-8.06, 0.77, 37.49], [-1.94, 2.59, 36.72], [-0.41, 5.34, 36.72], [-8.06, 4.44, 35.6], [-0.41, 1.69, 35.6], [-0.41, 3.54, 34.48], [-8.06, 0.8, 34.48], [-1.94, 2.61, 33.71], [-0.41, 5.36, 33.71], [-0.4, 3.54, 32.94], [-8.06, 0.82, 32.94], [-8.05, 4.62, 31.86], [-0.55, 1.62, 31.85], [-1.88, 2.59, 30.67], [-0.36, 5.38, 30.72], [-0.46, 3.68, 29.48], [-8.04, 0.66, 29.81], [-1.96, 2.53, 29.15], [-0.42, 5.46, 29.19], [-0.47, 1.68, 28.27]], "largest_force_eV_per_A": 0.063}, "notes_on_the_results": {"warnings": ["LiO's bare levels, and so the dipole, are those of its partly filled plane, and may be far from a real surface's. So may the line-up, where the crystals hardly bond.", "The joined cell has rearranged, moving an atom of O in LiO by 1.4 Å, and another search could end elsewhere."]}, "run_times": ["structure search with the learned potential PET-MAD and D3 (216 atoms): 510 s on 16 vCPUs (AMD EPYC).", "r²SCAN+rVV10 potentials and edges of a bulk crystal in our DFT code, 2 runs (6 to 8 atoms): 3 to 4 s each on 16 vCPUs (AMD EPYC).", "HSE06 band edges of a bulk crystal in our DFT code, 2 runs (6 to 8 atoms): 3 to 5 s each on 16 vCPUs (AMD EPYC, Intel Xeon).", "r²SCAN+rVV10 relaxation of a slab in our DFT code, 3 runs (96 to 216 atoms): 58 to 886 s each on 16 vCPUs (AMD EPYC, Intel Xeon).", "r²SCAN+rVV10 single point of a slab in our DFT code, 3 runs (96 to 216 atoms): 26 to 177 s each on 16 vCPUs (AMD EPYC, Intel Xeon)."]}